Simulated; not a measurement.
{"property": "how strain changes a point defect's energies", "host": "silicon", "formula": "Si", "defect": "an interstitial Li paired with an interstitial O", "symbol": "Li_i–O_i", "method": "Plane-wave PAW DFT, in a supercell of 256 sites with one k-point away from Γ, Gaussian smearing of 0.01 eV and no symmetry, at 0 K and without vibrations, dispersion or spin–orbit coupling. Each charge starts from its own lowest site, structure and spin, which a search of many sites, rebonded shapes and random moves had found in r²SCAN and HSE06, without strain and with an older build. HSE06 relaxed the atoms to 0.005 eV/Å without strain, and to 0.01 at each strain of the series. DD-r²SCAN and r²SCAN each moved the atoms again, without strain. Each method has its own lattice and elastic constants, and its cutoff's middle is 510 eV in HSE06, 570 eV in DD-r²SCAN and 570 eV in r²SCAN. DD-r²SCAN is a dielectric-dependent global hybrid on r²SCAN, whose 8.5% of exact exchange is the inverse of r²SCAN's optical permittivity. G₀W₀ gives only the slope of the host's gap, on r²SCAN's orbitals and lattice and among 6×6×6 k-points, and warned that its gap or screening isn't converged. Each relaxed cell was searched for lower electronic states. A strained one starts from the unstrained structure and magnetic order, so another form may come lower under strain. Dipoles come from the stress less the perfect supercell's, averaged over the defect's own symmetry. Charged formation energies have Kumagai and Oba's correction, with r²SCAN's static permittivity and its slope in the strain. Their dipoles take the band edge's own slope, in place of the program's estimated offset.", "known_error": "Against measurements, and as a share of their mean size, HSE06 missed the volumes of 12 dopants in Si, Ge, GaAs and diamond by 20% on average, the pressure shifts of 16 levels in Si, Ge, GaAs and InP by 19%, and the traceless dipoles of 6 defects in Si and diamond by 26%, with every clear sign right. Most of those levels' shifts are largely the band's own. No other host was checked, and so no oxide or nitride.", "definitions": "Strain and stress are positive in tension. The conventional cell's a lies along x and its b in the plane of x and y, and tensors are listed as xx, yy, zz, yz, xz and xy. The elastic dipole is minus the formation energy's slope in the strain, with the atoms' chemical potentials fixed. The relaxation volume is that energy's slope in the pressure, where 1 Å³ is 6.24 meV/GPa. It's the crystal's change of volume at a fixed number of sites. An atom's listed neighbours are only its nearest, and may leave out bonds that are over about a tenth longer. A charged defect's values depend on where its electrons go, and have the Fermi level tied to the valence band's top unless they name the conduction band. Where a strain splits either edge, dipoles and slopes take its mean, while the series takes the highest valence state and the lowest conduction one. Under biaxial strain the crystal is a film on the named plane with a free face, and under uniaxial stress a bar along the named direction with free sides, both by linear elasticity. Slopes are for the printed orientation under each equivalent plane or direction. The series takes at each sign the one that lowers the energy most, as if the defect could turn.", "notes": [], "host_crystal": {"space_group": "Fd-3m", "a_b_c_Å": {"HSE06": [5.439, 5.439, 5.439], "DD-r²SCAN": [5.438, 5.438, 5.438], "r²SCAN": [5.444, 5.444, 5.444]}, "volume_per_atom_Å3": {"HSE06": 20.11, "DD-r²SCAN": 20.1, "r²SCAN": 20.17}, "bulk_modulus_GPa": {"HSE06": 98, "DD-r²SCAN": 99, "r²SCAN": 97}, "elastic_constants_in_HSE06_GPa": {"C11": 169, "C12": 63, "C44": 81}, "band_gap_eV": {"HSE06": 1.14, "DD-r²SCAN": 1.13, "r²SCAN": 0.77}, "gap_under_pressure_meV_per_GPa": {"HSE06": -17.8, "DD-r²SCAN": -17.0, "r²SCAN": -17.7, "G₀W₀": -15.4}, "dipole_to_add_per_unit_charge_for_the_conduction_band_in_HSE06_eV": [-1.7, -1.7, -1.7, 0.0, 0.0, 0.0]}, "states": [{"charge": 1, "net_spin_μB": 0, "structure_in_HSE06": {"point_group_within_0.04_Å": "m", "in_words": "One Li lies between the sites, with 1 O at 1.85 Å and 4 Si at 2.49 to 2.54 Å. One O lies between the sites, with 2 Si at 1.65 Å and 1 Li at 1.85 Å. The host's other largest moves are Si by 0.45 Å and Si by 0.43 Å.", "nearest_atoms_Å": ["O -0.29 -0.83 0.29", "Li 0.29 0.83 -0.29", "Si -1.36 -0.16 1.36", "Si 0.53 -1.99 -0.53", "Si 1.65 2.36 1.13", "Si -1.13 2.36 -1.65", "Si 1.81 -0.47 -1.81"]}, "elastic_dipole_eV": {"HSE06": [10.7, 10.7, 10.7, 4.6, -4.8, -4.6], "DD-r²SCAN": [10.8, 10.8, 10.8, 4.7, -4.9, -4.7], "r²SCAN": [10.7, 10.7, 10.7, 4.7, -4.9, -4.7]}, "relaxation_volume_Å3": {"HSE06": 17.5, "DD-r²SCAN": 17.5, "r²SCAN": 17.7}, "relaxation_volume_with_the_Fermi_level_at_the_conduction_band_Å3": {"HSE06": 14.7, "DD-r²SCAN": 14.8, "r²SCAN": 14.9}, "slopes_of_the_formation_energy": {"meV_per_%_of_biaxial_strain": {"(0 0 1), (0 1 0), (1 0 0)": {"HSE06": -135, "DD-r²SCAN": -137, "r²SCAN": -136}}, "meV_per_%_of_strain_under_uniaxial_stress": {"[1 1 0], [0 1 -1]": {"HSE06": -14, "DD-r²SCAN": -14, "r²SCAN": -14}, "[1 -1 0], [0 1 1]": {"HSE06": -112, "DD-r²SCAN": -114, "r²SCAN": -113}, "[1 0 -1]": {"HSE06": -114, "DD-r²SCAN": -117, "r²SCAN": -115}, "[1 0 1]": {"HSE06": -13, "DD-r²SCAN": -12, "r²SCAN": -12}}}}], "agreement_of_the_methods": "Each of the defect's volumes and slopes has 3 methods. Of the 7 that aren't close to zero, they agree on every sign, and their range is a median 2% of the largest size.", "series_in_HSE06": {"hydrostatic_pressure": {"volume_change_%": [-1.5, 0.0, 1.5], "pressure_GPa": [1.52, 0.0, -1.42], "band_gap_eV": [1.109, 1.136, 1.162], "charge_+1": {"change_in_formation_energy_meV": [164, 0, -158], "the_same_at_the_conduction_band_meV": [137, 0, -132], "mean_distance_from_Li_to_its_1_nearest_O_Å": [1.84, 1.846, 1.851], "mean_distance_from_O_to_its_2_nearest_Si_Å": [1.645, 1.648, 1.65]}}, "biaxial_strain_on_(0 0 1)_unless_another_is_named": {"strain_%": [-2.0, -1.0, 0.0, 1.0, 2.0], "stress_GPa": [-3.92, -1.9, 0.0, 1.8, 3.49], "volume_change_per_unit_strain": 1.26, "band_gap_eV": [0.89, 1.015, 1.136, 0.965, 0.8], "rise_of_the_valence_top_beyond_its_mean_slope_meV": [97, 46, 0, 86, 169], "what_spin–orbit_coupling_would_add_to_that_rise_meV": [0, 0, 0, -14, -15], "charge_+1": {"plane": ["(0 0 1)", "(0 0 1)", null, "(0 1 0)", "(0 1 0)"], "change_in_formation_energy_meV": [372, 182, 0, -48, -96], "the_same_at_the_conduction_band_meV": [126, 61, 0, -219, -432], "mean_distance_from_Li_to_its_1_nearest_O_Å": [1.832, 1.839, 1.846, 1.848, 1.851], "mean_distance_from_O_to_its_2_nearest_Si_Å": [1.643, 1.646, 1.648, 1.65, 1.652]}}, "uniaxial_stress_along_[1 1 0]_unless_another_is_named": {"strain_%": [-1.0, 0.0, 1.0], "stress_GPa": [-1.76, 0.0, 1.7], "volume_change_per_unit_strain": 0.59, "band_gap_eV": [1.027, 1.136, 1.048], "rise_of_the_valence_top_beyond_its_mean_slope_meV": [74, 0, 40], "what_spin–orbit_coupling_would_add_to_that_rise_meV": [-13, 0, -5], "charge_+1": {"direction": ["[1 0 1]", null, "[1 0 -1]"], "change_in_formation_energy_meV": [86, 0, -73], "the_same_at_the_conduction_band_meV": [-23, 0, -161], "mean_distance_from_Li_to_its_1_nearest_O_Å": [1.846, 1.846, 1.849], "mean_distance_from_O_to_its_2_nearest_Si_Å": [1.648, 1.648, 1.649]}}}, "run_times": ["HSE06 relaxation and search for lower states of the perfect supercell, in the DFT code (256 atoms): 48 s on one H200.", "HSE06 relaxation and search for lower states, in the DFT code (258 atoms): 56 s on one H200.", "HSE06 relaxations and searches for lower states under strain of the perfect supercell, in the DFT code, 5 runs (256 atoms): 78 to 147 s each on one H200.", "HSE06 relaxations and searches for lower states under strain, in the DFT code (258 atoms): 360 s on one H200.", "DD-r²SCAN relaxation and search for lower states of the perfect supercell, in the DFT code (256 atoms): 62 s on one H200.", "DD-r²SCAN relaxation and search for lower states, in the DFT code (258 atoms): 67 s on one H200.", "r²SCAN relaxation and search for lower states of the perfect supercell, in the DFT code (256 atoms): 229 s on 16 vCPUs (AMD EPYC).", "r²SCAN relaxation and search for lower states, in the DFT code (258 atoms): 233 s on 16 vCPUs (AMD EPYC)."]}